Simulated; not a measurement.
{"property": "cleavage with guests", "host": "Si", "host_structure": "diamond-cubic", "plane": "(1 1 1)", "guest": "H between sites", "coverage": "7.8 per nm², which is 1 in 1 of the plane's own cells", "series": ["The cleavage of diamond-cubic Si on (1 1 1), with guests between sites, 1 in 1 cell", "The cleavage of diamond-cubic Si on (1 1 1), with H between sites"], "definition": "The guests lie in an ordered sheet at the cut. The work of separation is the energy to part the crystal at a cut, per unit area, and so is the sum of the two new faces' energies. The rigid one moves the two sides apart with no atom relaxed, and the traction is its slope with the opening. The relaxed work's change for each guest is the guest's energy on the new face less that in the crystal, which is the segregation energy in Rice and Wang's theory of embrittlement. A negative one weakens the crystal. The number of guests is fixed, as in a fast fracture, and every cell is neutral. The relaxed work takes them from their lowest form in the crystal to their lowest on a face, and the rigid one parts the crystal as it has relaxed around them. The rigid values are those of one cut. The cut one layer further along, or one that leaves the guests on the other half, can be weaker. Other defects of the same atoms in the crystal, such as a guest on a host atom's site, with that atom pushed out, weren't searched, and may be lower. The z axis is the plane's normal, so a slab's upper face is (1 1 1).", "method": "r²SCAN in VASP 6.6.1 (a patched build), on 12 sites that are 18.8 Å thick, in a cell of 3.85 × 3.85 Å at 60°, with about 12.5 Å of vacuum once they're apart. The learned potential PET-MAD ranked the plane's cuts, of which r²SCAN's lowest was taken, and searched the clean faces for a reconstruction in this cell. It then relaxed the guest from a grid over the faces and from just under them, and from the crystal's empty spheres and bonds near the cut, in 174 relaxations. r²SCAN relaxed the lowest forms, and every value and structure here is DFT's. In the crystal the plane's lattice and the cell's lean were held, and its height relaxed on the coarser mesh, so the traction at no opening isn't quite zero. Moments were tried with the guest in the crystal and on a face. Proposed forms in which a layer peels off, or a whole dense plane of a clean face slides onto other sites, were left out, since in a metastable crystal they begin another phase. The slab's middle, with 4 of its atoms, was held as in the crystal. The rest was relaxed on 36 k-points, and the energy is on 75 k-points, with Gaussian smearing of 0.1 eV and, where its faces differ, a dipole correction. A relaxation had that only if the slab has a gap and its two vacuum levels differ by over 1 eV. The closed cell has the same points in the plane, and its cut was opened by lengthening its third vector, with fewer points along that as it opens. All values are from plane waves to 600 eV and the PAW datasets Si and H_GW. Stresses were corrected for the basis's Pulay stress. Moments, parallel on each face, were tried on the atoms that lose bonds, in the rigid cut and in any low slab with a gap under 0.6 eV. A magnetic state is given if it's over 4 meV lower, so where moments are just setting in, a traction can be too high by a few per cent of the peak. PBEsol and r²SCAN+rVV10 repeated the key energies, and the traction at r²SCAN's peak, as single points on its structures, strained to their own lattices, but for r²SCAN+rVV10, which is on r²SCAN's. HSE06 repeated the relaxed work on the unstrained structures and 16 k-points, with r²SCAN's change to the finer mesh added. The other functionals had the starting moments of r²SCAN's magnetic states, and tried no others. But where the guest's odd electron had no moment, HSE06 was also run with the cell's moment held at 1 μB, and the lower state is given. Holding it moved the closed cell by under 0.01 eV. Bader's charges are from critic2. Its grid moves them by up to 0.07 e among the perfect crystal's like atoms, whose mean is given. In Si's buckled faces they make the raised atoms positive, though those are usually held to take the electrons, so they aren't a measure of how the dangling bonds are filled. Neighbours are listed out to 2.87 Å, or to 1.22 times the nearest one's distance if that is more, and gaps are those on the k-mesh. There is no spin–orbit coupling, zero-point motion or temperature.", "known_errors": "Values of this sort haven't been checked against measurements. In a few tests, a finer k-mesh, a thicker slab or single points in a second code, our DFT code, moved a guest's change in the relaxed work by about 0.01 eV, or under 1% of its cell's work. A harder search of 9 random cases moved none by over 0.01 eV. Those forms are included, but a face, or a guest on a site, may have a lower one too. The changes in the rigid work and the traction depend far more on the guest's form, and on how it lies to the cut: with N in AlN, two equally low forms give the first as 0.0 and −1.0 eV. ", "doubts": ["Some of these results are doubtful; see the notes after them."], "change_in_the_relaxed_work_eV_per_guest": {"r2SCAN": -2.45, "PBEsol": -2.27, "r2SCAN+rVV10": -2.48, "HSE06": -2.61}, "agreement_on_that_change": "The methods agree on the sign. They span 0.34 eV, or 14% of their mean size.", "change_in_the_relaxed_work_percent": {"r2SCAN": -97.6, "PBEsol": -87.3, "r2SCAN+rVV10": -91.1, "HSE06": -101.9}, "change_in_the_rigid_work_eV_per_guest": {"r2SCAN": -2.13, "PBEsol": -2.01, "r2SCAN+rVV10": -2.17}, "change_in_the_peak_traction_percent": {"r2SCAN": -67.9, "PBEsol": -64.7, "r2SCAN+rVV10": -66.0}, "agreement_on_the_traction's_change": "The methods agree on the sign. They span 3.2 percentage points, or 5% of their mean size.", "relaxed_work_of_separation_J_per_m2": {"with_guests": {"r2SCAN": 0.076, "PBEsol": 0.413, "r2SCAN+rVV10": 0.303, "HSE06": -0.062}, "clean": {"r2SCAN": 3.14, "PBEsol": 3.26, "r2SCAN+rVV10": 3.4, "HSE06": 3.2}}, "peak_traction_GPa": {"with_guests": {"r2SCAN": 7.15, "PBEsol": 7.54, "r2SCAN+rVV10": 7.73}, "clean": {"r2SCAN": 22.2, "PBEsol": 21.4, "r2SCAN+rVV10": 22.7}}, "cut": {"bonds_broken_in_the_cell": "1 Si–Si of 2.36 Å", "outermost_atoms": "1 Si on both faces", "gap_between_its_atomic_planes_ang": 2.36}, "perfect_crystal_r2SCAN": {"space_group": "Fd-3m (227)", "conventional_cell_to_which_the_indices_refer": {"a_ang": 5.44}, "gap_eV": 0.8, "atoms": [{"element": "Si", "neighbours_ang": "4 Si at 2.356", "bader_charge_e": 0.0}]}, "guest_in_the_crystal_r2SCAN": {"distance_from_the_cut's_middle_ang": 0.0, "neighbours_ang": "2 Si at 1.739", "bader_charge_e": -0.51, "expansion_along_the_normal_ang": 0.95, "gap_eV": 0.0, "starts_on_the_coarser_mesh": [{"start": "one of the search's", "ended": "as the one given"}, {"start": "one of the search's", "energy_eV": 0.33, "distance_from_the_cut's_middle_ang": 1.15, "neighbours_ang": "1 Si at 1.688, 1 Si at 1.941, 1 Si at 1.964, 1 Si at 2.803, 1 Si at 2.817"}, {"start": "one of the search's", "energy_eV": 0.41, "distance_from_the_cut's_middle_ang": 0.2, "neighbours_ang": "1 Si at 1.571, 1 Si at 2.250, 1 Si at 2.382, 1 Si at 2.717, 1 Si at 2.778"}, {"start": "the largest empty sphere, with a moment", "energy_eV": 0.49, "distance_from_the_cut's_middle_ang": 1.56, "neighbours_ang": "6 Si at 2.254"}, {"start": "a shake of the best", "energy_eV": 0.0}], "structure": {"cell_ang": [[3.847, 0.0, 0.0], [1.923, 3.331, 0.0], [0.0, 0.0, 19.798]], "atoms_ang": ["Si 1.932 1.116 1.736", "Si 3.855 2.227 2.443", "Si 3.855 2.227 4.795", "Si 5.779 3.337 5.576", "Si 5.779 3.337 7.935", "Si 7.702 4.448 8.719", "Si 7.702 4.448 11.073", "Si 9.625 5.558 11.857", "Si 9.625 5.558 14.216", "Si 11.549 6.668 14.997", "Si 11.549 6.668 17.349", "Si 13.472 7.779 18.056", "H 1.932 1.116 19.795"]}}, "guest_on_a_face_r2SCAN": {"face": "upper", "height_over_the_host's_outermost_atom_ang": 1.49, "neighbours_ang": "1 Si at 1.493", "bader_charge_e": -0.63, "moment_muB": 0.0, "slab_gap_eV": 0.49, "ionisation_energy_of_the_highest_filled_level_which_may_be_a_surface_state_eV": {"upper_face": 4.55, "lower_face": 4.71}, "moment_muB_per_cell": 1.0, "starts_on_the_coarser_mesh": [{"start": "one of the search's", "ended": "as the one given"}, {"start": "a shake of the best", "energy_eV": 0.0}], "structure": {"cell_ang": [[3.847, 0.0, 0.0], [1.923, 3.331, 0.0], [0.0, 0.0, 29.0]], "atoms_ang": ["Si 1.922 1.110 6.330", "Si 3.845 2.220 7.022", "Si 3.845 2.220 9.400", "Si 5.768 3.331 10.175", "Si 5.768 3.331 12.532", "Si 7.692 4.441 13.317", "Si 7.692 4.441 15.672", "Si 9.615 5.551 16.458", "Si 9.615 5.551 18.812", "Si 11.538 6.662 19.596", "Si 11.538 6.662 21.948", "Si 13.462 7.772 22.706", "H 1.922 1.110 24.200"]}}, "clean_slab_r2SCAN": {"ionisation_energy_of_the_highest_filled_level_which_may_be_a_surface_state_eV": 4.5, "moment_muB_per_cell": 2.0, "largest_move_from_the_crystal's_sites_ang": 0.08}, "rigid_opening_with_guests_r2SCAN": {"columns": ["opening_ang", "energy_J_per_m2", "traction_GPa", "gap_eV", "largest_moment_muB"], "rows": ["0 | 0.0 | 0.06 | 0.0 | –", "0.25 | 0.108 | 6.71 | 0.0 | –", "0.36 | 0.185 | 7.15 | 0.0 | –", "0.45 | 0.249 | 7.02 | 0.0 | –", "0.65 | 0.329 | 3.7 | 0.0 | 0.21", "0.9 | 0.401 | 2.16 | 0.0 | 0.24", "1.4 | 0.466 | 0.84 | 0.25 | 0.26", "2.2 | 0.509 | 0.28 | 0.57 | 0.26", "apart | 0.53 | – | 0.51 | 0.26"]}, "rigid_opening_clean_r2SCAN": {"columns": ["opening_ang", "energy_J_per_m2", "traction_GPa", "gap_eV", "largest_moment_muB"], "rows": ["0 | 0.0 | 0.01 | 0.81 | –", "0.25 | 0.252 | 17.1 | 0.78 | –", "0.45 | 0.648 | 21.6 | 0.74 | –", "0.6 | 0.979 | 22.2 | 0.7 | –", "0.65 | 1.09 | 22.2 | 0.68 | –", "0.9 | 1.627 | 20.5 | 0.57 | –", "1.4 | 2.519 | 15.0 | 0.2 | –", "2.2 | 3.051 | 2.63 | 0.58 | 0.24", "apart | 3.193 | – | 0.67 | 0.26"]}, "notes_on_the_results": {"doubts": ["The parted crystal is nearly as low as the guests' form in the crystal, or lower. So that form is probably only metastable, and a crack with the guests on its faces, which wasn't searched, may lie lower."]}, "run_times": ["r²SCAN relaxation of the crystal, in VASP (2 atoms): 70 s on 16 vCPUs (AMD EPYC).", "a search of cuts and their faces on the learned potential PET-MAD (12 atoms): 92 s on 16 vCPUs (AMD EPYC).", "r²SCAN relaxation of a slab, in VASP, 4 runs (12 to 13 atoms): 86 to 318 s each on 16 vCPUs (AMD EPYC).", "r²SCAN relaxation of a slab, from a shake, in VASP, 3 runs (12 to 13 atoms): 368 to 609 s each on 16 vCPUs (AMD EPYC).", "a search of faces in a wider cell on the learned potential PET-MAD (12 atoms): 137 s on 16 vCPUs (AMD EPYC).", "a search of a guest's sites on the learned potential PET-MAD (12 atoms): 70 s on 16 vCPUs (AMD EPYC).", "r²SCAN single point of the closed cell, in VASP, 5 runs (12 to 13 atoms): 17 to 100 s each on 16 vCPUs (AMD EPYC, Intel Xeon).", "r²SCAN single point of a slab, in VASP, 6 runs (12 to 13 atoms): 50 to 521 s each on 16 vCPUs (AMD EPYC, Intel Xeon).", "r²SCAN single point of a partly opened cut, in VASP, 14 runs (12 to 13 atoms): 69 to 233 s each on 16 vCPUs (AMD EPYC, Intel Xeon).", "PBEsol relaxation of the crystal, in VASP (2 atoms): 32 s on 16 vCPUs (AMD EPYC).", "PBEsol single point of the closed cell, in VASP, 2 runs (12 to 13 atoms): 16 to 24 s each on 16 vCPUs (AMD EPYC).", "PBEsol single point of a slab, in VASP, 4 runs (12 to 13 atoms): 53 to 70 s each on 16 vCPUs (AMD EPYC, Intel Xeon).", "PBEsol single point of a partly opened cut, in VASP, 2 runs (12 to 13 atoms): 18 to 28 s each on 16 vCPUs (AMD EPYC, Intel Xeon).", "r²SCAN+rVV10 single point of the closed cell, in VASP, 2 runs (12 to 13 atoms): 41 to 98 s each on 16 vCPUs (AMD EPYC).", "r²SCAN+rVV10 single point of a slab, in VASP, 4 runs (12 to 13 atoms): 137 to 669 s each on 16 vCPUs (AMD EPYC).", "r²SCAN+rVV10 single point of a partly opened cut, in VASP, 2 runs (12 to 13 atoms): 70 to 114 s each on 16 vCPUs (AMD EPYC).", "HSE06 single point of the closed cell, in VASP, 3 runs (12 to 13 atoms): 50 to 428 s each on 32 vCPUs (AMD EPYC, Intel Xeon).", "HSE06 single point of a slab, in VASP, 2 runs (12 to 13 atoms): 189 to 456 s each on 32 vCPUs (AMD EPYC).", "a search of a guest's sites under the faces on the learned potential PET-MAD (12 atoms): 26 s on 16 vCPUs (AMD EPYC).", "r²SCAN trial of moments, in VASP, 5 runs (13 atoms): 84 to 173 s each on 16 vCPUs (AMD EPYC, Intel Xeon).", "a search of a guest's sites in the crystal on the learned potential PET-MAD (12 atoms): 50 s on 16 vCPUs (Intel Xeon).", "r²SCAN relaxation of the crystal with its guest, in VASP, 4 runs (13 atoms): 153 to 578 s each on 16 vCPUs (AMD EPYC, Intel Xeon).", "r²SCAN relaxation of the crystal with its guest, from a shake, in VASP (13 atoms): 187 s on 16 vCPUs (Intel Xeon)."]}